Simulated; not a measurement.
{"property": "wetting of a surface by a metal: the energies of its first pseudomorphic layers", "metal": "Cu", "substrate": "Ir(111)", "series": ["Whole layers on Ir(111), by the metal", "Whole layers of Cu, by the substrate"], "slab": "The slab was cut from the bulk crystal, and its lowest 2 atoms are held. Its cell has 8 atoms.", "method": "Plane-wave PAW DFT, with a dipole correction, a 18×18 k-mesh and 0.15 eV of Gaussian smearing, from which the energies are extrapolated to none. r²SCAN+rVV10 (cutoff 570 eV) chose the structures. PBEsol (420 eV), rev-vdW-DF2 (420 eV) and RPBE (420 eV) relaxed those again wherever they give a value, with no wider search. Each of these has its own lattice constant. In the DFT code each final energy had a search for lower electronic states with collinear spins, which doesn't try every magnetic order. There is no spin–orbit, zero-point or thermal term, and no vibrations were calculated. The free atom is in each method's lowest state, which needn't be the real atom's.", "search": "Each layer has one atom in the face's smallest cell. It was relaxed from each deep hollow of the best stack so far. Each method then relaxed the best again from a shifted start with no symmetry, while the other places may be saddles. The buried layer began as the first, with its atom and the substrate's top one swapped. The face's smallest cell allows nothing with a longer period, such as a slightly denser or looser layer, a dislocation, a ripple, or an alloy or antiferromagnetic order within a layer, any of which could lie lower. The clean face is unreconstructed too, which favours wetting where the real one reconstructs.", "definitions": "A layer's energy is the best stack's with it less the best without it, for each atom, over the unstrained bulk metal. If the first is negative, a whole layer is lower than large islands on this bare surface, so the metal wets it in equilibrium. If it's positive, this pseudomorphic layer alone doesn't wet.", "known_errors": "This method missed our own mark against measurements. In r²SCAN+rVV10 the first layer's sign gave the observed growth in 29 of 35 pairs, and wrongly said 'wets' in 1 and 'does not wet' in 5, while guessing that metals alone are wetted gets 29. Most of the latter misses are cobalt's. Real growth needn't be in equilibrium, and no nitride or carbide was among those pairs. On twelve of their own faces, metals' layers, which should be zero, were within 0.04 eV of it (about 1% of their cohesive energies). The smallest cell can hold a layer that isn't stable. Growing a stack layer by layer can miss a lower one. ", "layers'_energies_over_the_bulk_metal_eV": {"layer 1": {"r²SCAN+rVV10": -0.19, "PBEsol": -0.17, "rev-vdW-DF2": -0.21, "RPBE": -0.2}, "layer 2": {"r²SCAN+rVV10": -0.01, "PBEsol": 0.01, "rev-vdW-DF2": -0.02, "RPBE": -0.03}, "layer 3": {"r²SCAN+rVV10": 0.08, "PBEsol": 0.07, "rev-vdW-DF2": 0.06, "RPBE": 0.03}}, "agreement_on_the_sign": {"layer 1": "all 4 methods agree", "layer 2": "too close to tell, as a value is within 0.04 eV of zero", "layer 3": "too close to tell, as a value is within 0.04 eV of zero"}, "first_layer's_change_of_the_surface_energy_J_per_m2": {"r²SCAN+rVV10": -0.47, "PBEsol": -0.44, "rev-vdW-DF2": -0.53, "RPBE": -0.49}, "first_layer's_binding_against_free_atoms_eV": {"r²SCAN+rVV10": 4.32, "PBEsol": 4.25, "rev-vdW-DF2": 3.81, "RPBE": 3.24}, "first_layer_buried_under_the_substrate's_top_layer_over_lying_on_it_eV": {"r²SCAN+rVV10": 0.33, "PBEsol": 0.37, "rev-vdW-DF2": 0.39, "RPBE": 0.34}, "free_atom's_unpaired_electrons": {"r²SCAN+rVV10": 1.0, "PBEsol": 1.0, "rev-vdW-DF2": 1.0, "RPBE": 1.0}, "bulk_metal_cohesive_energy_eV": {"r²SCAN+rVV10": 4.14, "PBEsol": 4.08, "rev-vdW-DF2": 3.6, "RPBE": 3.04}, "in_r²SCAN+rVV10": {"surface_cell_ang": [[2.711, 0.0], [1.356, 2.348]], "bulk_metal": "fcc, with a = 3.561 Å", "principal_strains_of_the_layers_percent": {"against its own fcc (111)": [7.7, 7.7]}, "clean_slab": {"work_function_eV": 5.63}, "with 1 layer": {"neighbours_beneath_from_the_first_layer_up": ["3 Ir at 2.60 Å, and straight above Ir at a depth of 6.47 Å"], "top_layer's_other_places_over_this_one_eV": {"3 Ir at 2.61 Å, and straight above Ir at a depth of 4.26 Å": 0.06}, "bader_charges_from_the_first_layer_up_e": [0.11], "Hirshfeld_moments_from_the_first_layer_up_muB": [0.0], "top_layer's_d_band_centre_within_-10_to_8_eV_of_the_Fermi_level_eV": -2.26, "work_function_eV": 4.94, "atoms_ang": ["Ir 1.356 0.783 2.000", "Ir 2.711 1.565 4.214", "Ir 0.000 0.000 6.406", "Ir 1.356 0.783 8.628", "Ir 2.712 1.566 10.841", "Ir 0.001 0.000 13.059", "Ir 1.357 0.783 15.270", "Ir 2.712 1.566 17.456", "Cu 4.068 2.349 19.532"]}, "with 2 layers": {"neighbours_beneath_from_the_first_layer_up": ["3 Ir at 2.62 Å, and straight above Ir at a depth of 6.50 Å", "3 Cu at 2.45 Å, and straight above Ir at a depth of 6.18 Å"], "top_layer's_other_places_over_this_one_eV": {"3 Cu at 2.46 Å, and straight above Ir at a depth of 4.01 Å": 0.02}, "bader_charges_from_the_first_layer_up_e": [0.16, -0.03], "Hirshfeld_moments_from_the_first_layer_up_muB": [0.0, 0.0], "top_layer's_d_band_centre_within_-10_to_8_eV_of_the_Fermi_level_eV": -2.38, "work_function_eV": 4.48, "atoms_ang": ["Ir 1.356 0.783 2.000", "Ir 2.711 1.565 4.214", "Ir 0.000 0.001 6.407", "Ir 1.357 0.785 8.631", "Ir 2.713 1.568 10.843", "Ir 0.002 0.004 13.063", "Ir 1.358 0.787 15.273", "Ir 2.713 1.570 17.463", "Cu 4.069 2.352 19.566", "Cu 5.425 3.135 21.457"]}, "with 3 layers": {"neighbours_beneath_from_the_first_layer_up": ["3 Ir at 2.62 Å, and straight above Ir at a depth of 6.50 Å", "1 Cu at 2.48 Å and 2 Cu at 2.49 Å, and straight above Ir at a depth of 6.22 Å", "3 Cu at 2.46 Å, and straight above Ir at a depth of 5.93 Å"], "top_layer's_other_places_over_this_one_eV": {"3 Cu at 2.47 Å, and straight above Cu at a depth of 3.84 Å": 0.02}, "bader_charges_from_the_first_layer_up_e": [0.14, 0.03, -0.03], "Hirshfeld_moments_from_the_first_layer_up_muB": [0.0, 0.0, 0.0], "top_layer's_d_band_centre_within_-10_to_8_eV_of_the_Fermi_level_eV": -2.35, "work_function_eV": 4.51, "atoms_ang": ["Ir 1.356 0.783 2.000", "Ir 2.711 1.565 4.214", "Ir -0.002 -0.002 6.407", "Ir 1.352 0.779 8.630", "Ir 2.706 1.560 10.843", "Ir -0.007 -0.006 13.060", "Ir 1.348 0.776 15.271", "Ir 2.703 1.558 17.463", "Cu 4.059 2.342 19.564", "Cu 5.414 3.123 21.494", "Cu 6.771 3.908 23.394"]}, "with the buried layer": {"top_atoms_ang": ["Ir 0.000 0.000 13.059", "Ir 1.355 0.782 15.244", "Cu 2.710 1.565 17.346", "Ir 4.066 2.348 19.402"]}}, "run_times": ["r²SCAN+rVV10 relaxation of a bulk metal in the DFT code, 2 runs (1 atoms): 10 to 12 s each on 8 vCPUs (AMD EPYC).", "r²SCAN+rVV10 relaxation of a clean slab (8 atoms): 131 s on 16 vCPUs (AMD EPYC).", "r²SCAN+rVV10 relaxation of whole layers, with the search for lower states, in the DFT code, 8 runs (9 to 11 atoms): 295 to 1,094 s each on 8 vCPUs (AMD EPYC).", "r²SCAN+rVV10 relaxation of whole layers from a shifted start, with no symmetry, in the DFT code, 4 runs (9 to 11 atoms): 58 to 288 s each on 8 vCPUs (AMD EPYC, Intel Xeon).", "PBEsol relaxation of a bulk metal in the DFT code, 2 runs (1 atoms): 7 to 8 s each on 8 vCPUs (AMD EPYC).", "PBEsol relaxation of a clean slab (8 atoms): 6 s on 16 vCPUs (AMD EPYC).", "PBEsol relaxation of whole layers, with the search for lower states, in the DFT code, 4 runs (9 to 11 atoms): 94 to 172 s each on 8 vCPUs (AMD EPYC).", "PBEsol relaxation of whole layers from a shifted start, with no symmetry, in the DFT code, 4 runs (9 to 11 atoms): 33 to 56 s each on 8 vCPUs (AMD EPYC).", "rev-vdW-DF2 relaxation of a bulk metal in the DFT code, 2 runs (1 atoms): 7 to 8 s each on 8 vCPUs (AMD EPYC).", "rev-vdW-DF2 relaxation of a clean slab (8 atoms): 7 s on 16 vCPUs (AMD EPYC).", "rev-vdW-DF2 relaxation of whole layers, with the search for lower states, in the DFT code, 4 runs (9 to 11 atoms): 116 to 132 s each on 8 vCPUs (AMD EPYC).", "rev-vdW-DF2 relaxation of whole layers from a shifted start, with no symmetry, in the DFT code, 4 runs (9 to 11 atoms): 38 to 49 s each on 8 vCPUs (AMD EPYC).", "RPBE relaxation of a bulk metal in the DFT code, 2 runs (1 atoms): 6 to 9 s each on 8 vCPUs (AMD EPYC).", "RPBE relaxation of a clean slab (8 atoms): 6 s on 16 vCPUs (AMD EPYC).", "RPBE relaxation of whole layers, with the search for lower states, in the DFT code, 4 runs (9 to 11 atoms): 108 to 151 s each on 8 vCPUs (AMD EPYC).", "RPBE relaxation of whole layers from a shifted start, with no symmetry, in the DFT code, 4 runs (9 to 11 atoms): 37 to 80 s each on 8 vCPUs (AMD EPYC, Intel Xeon).", "r²SCAN+rVV10 single point of a clean slab, with the search for lower states, in the DFT code (8 atoms): 125 s on 16 vCPUs (AMD EPYC).", "r²SCAN+rVV10 states of a free atom in the DFT code (1 atoms): 40 s on 8 vCPUs (AMD EPYC).", "PBEsol single point of a clean slab, with the search for lower states, in the DFT code (8 atoms): 41 s on 16 vCPUs (AMD EPYC).", "PBEsol states of a free atom in the DFT code (1 atoms): 11 s on 8 vCPUs (AMD EPYC).", "rev-vdW-DF2 single point of a clean slab, with the search for lower states, in the DFT code (8 atoms): 41 s on 16 vCPUs (AMD EPYC).", "rev-vdW-DF2 states of a free atom in the DFT code (1 atoms): 23 s on 8 vCPUs (AMD EPYC).", "RPBE single point of a clean slab, with the search for lower states, in the DFT code (8 atoms): 38 s on 16 vCPUs (AMD EPYC).", "RPBE states of a free atom in the DFT code (1 atoms): 11 s on 8 vCPUs (AMD EPYC)."]}